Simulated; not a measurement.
{"solid": "Pt7Zn12", "about": "A crystal that was tested as a rival to conductors in their atomic layer deposition. It may be unstable, or no solid at these temperatures. It was relaxed from a database's structure, with no shaking. No other forms were searched, so this needn't be the lowest or the usual one.", "method": "Plane-wave PAW DFT, with no Hubbard U or spin–orbit coupling. rev-vdW-DF2 made the structures, and the other functionals are single points on those. Each energy had a search for lower electronic states, and is extrapolated to no smearing. optB88-vdW is close kin to rev-vdW-DF2, so their agreement shows little, and RPBE has no dispersion, which leaves layered and molecular crystals strained or unbound. Every functional's thermal terms come from rev-vdW-DF2's harmonic phonons (by phonopy), at a fixed volume, with no electronic, magnetic or configurational entropy. Melting, sublimation and other changes of phase are ignored.", "lab_check": "This sort of solid hasn't been checked against measurements here.", "formation_in_eV_an_atom": {"from": "solid Pt and solid Zn", "static_energy": {"rev-vdW-DF2": -0.475, "r²SCAN+rVV10": -0.532, "optB88-vdW": -0.485, "RPBE": -0.479}, "agreement_on_that": "The methods agree on the sign, and range over 0.06 eV an atom, or 12% of their mean.", "enthalpy_at_298_K": {"rev-vdW-DF2": -0.475, "r²SCAN+rVV10": -0.531, "optB88-vdW": -0.484, "RPBE": -0.479}, "free_energy_at_200_°C": {"rev-vdW-DF2": -0.462, "r²SCAN+rVV10": -0.519, "optB88-vdW": -0.471, "RPBE": -0.466}, "free_energy_at_300_°C": {"rev-vdW-DF2": -0.459, "r²SCAN+rVV10": -0.516, "optB88-vdW": -0.469, "RPBE": -0.463}, "free_energy_at_400_°C": {"rev-vdW-DF2": -0.457, "r²SCAN+rVV10": -0.513, "optB88-vdW": -0.466, "RPBE": -0.461}}, "in_rev-vdW-DF2": {"space_group": "Pbam (55)", "volume_in_Å³_an_atom": 14.91, "shortest_distances_in_Å": {"Pt–Pt": 2.788, "Pt–Zn": 2.617, "Zn–Zn": 2.607}, "structure": {"cell": {"a_Å": 6.995, "b_Å": 29.053, "c_Å": 2.788, "alpha": 90.0, "beta": 90.0, "gamma": 90.0}, "fractional_positions": "Zn 0.8766 0.4287 0.5000; Zn 0.1234 0.5713 0.5000; Zn 0.3766 0.0713 0.5000; Zn 0.6234 0.9287 0.5000; Zn 0.8598 0.2838 0.5000; Zn 0.1402 0.7162 0.5000; Zn 0.3598 0.2162 0.5000; Zn 0.6402 0.7838 0.5000; Zn 0.8167 0.0082 0.5000; Zn 0.1833 0.9918 0.5000; Zn 0.3167 0.4918 0.5000; Zn 0.6833 0.5082 0.5000; Zn 0.6286 0.3568 0.5000; Zn 0.3714 0.6432 0.5000; Zn 0.7463 0.6011 0.5000; Zn 0.2537 0.3989 0.5000; Zn 0.2463 0.8989 0.5000; Zn 0.7537 0.1011 0.5000; Zn 0.7714 0.6988 0.5000; Zn 0.2286 0.3012 0.5000; Zn 0.2714 0.8012 0.5000; Zn 0.7286 0.1988 0.5000; Zn 0.8714 0.8568 0.5000; Zn 0.1286 0.1432 0.5000; Pt 0.5376 0.4327 0.0000; Pt 0.4624 0.5673 0.0000; Pt 0.0376 0.0673 0.0000; Pt 0.9624 0.9327 0.0000; Pt 0.5379 0.2812 0.0000; Pt 0.4621 0.7188 0.0000; Pt 0.0379 0.2188 0.0000; Pt 0.9621 0.7812 0.0000; Pt 0.4923 0.1443 0.0000; Pt 0.5077 0.8557 0.0000; Pt 0.9923 0.3557 0.0000; Pt 0.0077 0.6443 0.0000; Pt 0.5000 0.0000 0.0000; Pt 0.0000 0.5000 0.0000"}, "phonons": {"atoms_in_the_supercell": 152, "highest_in_cm⁻¹_with_no_LO–TO_splitting": 241, "zero_point_energy_in_eV_an_atom": 0.024, "entropy_at_298_K_in_J/K_a_mole_of_formula_units": 759.4}}, "run_times": ["rev-vdW-DF2 relaxation of a crystal (38 atoms): 37 s on 16 vCPUs (AMD EPYC).", "rev-vdW-DF2 single point, with a search for lower electronic states (38 atoms): 83 s on 16 vCPUs (AMD EPYC).", "r²SCAN+rVV10 single point, with a search for lower electronic states (38 atoms): 146 s on 16 vCPUs (AMD EPYC).", "optB88-vdW single point, with a search for lower electronic states (38 atoms): 141 s on 16 vCPUs (AMD EPYC).", "RPBE single point, with a search for lower electronic states (38 atoms): 72 s on 16 vCPUs (AMD EPYC).", "rev-vdW-DF2 forces for phonopy's finite displacements, in the DFT code (152 atoms): 2,769 s on 16 vCPUs (AMD EPYC)."]}